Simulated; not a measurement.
{"film": "amorphous In–Ga–Zn oxide (In:Ga:Zn = 10:1:1)", "defect": "an oxygen vacancy", "series": "Oxygen vacancies in amorphous In–Ga–Zn oxide (In:Ga:Zn = 10:1:1), from site to site", "method": "Plane-wave PAW DFT in our DFT code, at the one k-point (¼, ¼, ¼) and at the film's own fixed lattice. r²SCAN found the structures, with the middle of a smooth cutoff at 330 eV in the searches and then at 540 eV. HSE06, DD-PBE0 and HISS are single points at those structures, at 510 eV. DD-PBE0 has 1/ε∞ = 0.25 of exact exchange, by the film's calculated ε∞, and HISS is a double range-separated hybrid. An even number of electrons was relaxed without spin, and then tested for a lower magnetic state in r²SCAN, but in the hybrids only at saddles with a narrow gap. \"HSE06, relaxed\" is no single point, but has each structure converged again in HSE06. At each charge DFT relaxed starting structures about the site, and for a full shell that stayed there a learned potential proposed more. The lowest form at the site was taken, which needn't be the lowest in the cell. Where hops were searched, it then settled, step by step, into any lower minimum that it reaches with its electrons kept, either over less than 0.2 eV or, if that minimum is no hop away, by a way no higher than its lowest hop. Values are for the settled form unless they say otherwise. A vacancy lies at that O site of the perfect film which is left over when all O are matched to those by the least movement, so it can move while trapped electrons stay on some of the same metals. An ionised one often settles at another site, and its main level then includes that move. Annealing, which wasn't done, would let an ionised one find lower sites and the glass close up further about it, and so raise its levels. A hop moves an O or H by over 1.5 Å to another site, or changes what an H is bonded to. It keeps any trapped electrons at every minimum and saddle on its way, and in r²SCAN has a barrier back of at least 0.15 eV. Its barrier is r²SCAN's highest saddle over the start, with no zero-point energy or correction for images. Where it has several, those within 0.1 eV of that one were tested too, and some lower ones, as where its prefactor is large. Its rate adds the waiting time over any of them that lengthens the wait by a quarter or more in some method. An untested one may still be the slowest. A rate is along that one way, and counts no time in any minimum but the start. A hop's end may fall further. A single hop may be undone, so these aren't the activation energies of diffusion. Climbing-image nudged elastic bands (NEBs) ran towards the likeliest neighbouring minima. A saddle was sought at each hump, and any that converged was relaxed down both sides, until saddles, or NEBs with no hump, joined the two ends, or a few rounds had run. The lowest hops found are given, with each sort of end in turn. Rates are from harmonic transition-state theory with quantum modes and no thermal expansion, times Skodje and Truhlar's tunnelling factor for a parabolic barrier. A prefactor is one saddle's rate divided by exp(−barrier/kT), so it includes the zero-point energy, which the barrier leaves out. Every method's rate has r²SCAN's prefactor, in which any other mode within 15 cm⁻¹ of zero counts as 15. The modes are the whole cell's, at the lower cutoff. Structures and charges are r²SCAN's. In, Ga and Zn count as bonded to O within 2.65, 2.35 and 2.5 Å, and to H within 2.45, 2.2 and 2.25. A bond to O is broken or made if it passes that by 0.15 Å on both sides. Coordinates are in Å from the O, the vacant site, the H or the middle of two H.", "film's_making": "The film is modelled by 7 cubic, periodic and stoichiometric cells of 177 atoms, with no surface and no hydrogen of their own. A learned potential cooled each from a melt, at 30 K/ps from 1,900 to 700 K, at no pressure. Most compositions were cooled more slowly, but those like this one then tend to crystallise. 1 more of this film's cells was dropped for beginning to crystallise. r²SCAN relaxed the cells to zero pressure, though a cube keeps a shear stress of about 1 GPa, and aged them: it put a vacancy (neutral, and +2) or a proton at each O, or a hydride beside each metal atom, relaxed, undid that and relaxed again, and kept any form that was over 0.04 eV lower with no O–O or metal–metal bond. A wider search can still find lower ones. A sputtered or ALD film isn't made so, and its structure may differ.", "known_errors": "At 34 sites r²SCAN's search was repeated with twice the effort and another seed. Of their 50 lowest barriers, 37 stayed within 0.05 eV. The rest moved by a median of 24%, and three several-fold, mostly as the defect began in another form. At the full cutoff and with opposite finite differences, 12 hops' r²SCAN prefactors moved by 0.08 of a decade (root mean square; 20%), but the harmonic approximation itself wasn't tested. Converged again in cells eight times as large, in r²SCAN at the lower cutoff, 61 barriers moved by 0.10 eV (root mean square; 12% of their mean), and most where the defect rearranges the film widely. Nine more had saddles whose filled level lay over r²SCAN's conduction edge or within 0.3 eV of it, and at least four of those ionised. Even with their electrons kept at the defect, the nine fell by 25% on average (17% in HSE06 at those structures), and two by over 75%. At the same structures, 31 r²SCAN barriers differed in VASP by 0.05 eV (root mean square; 6%). Against the RPA at the same structures, 36 barriers of defects with H were on average 12% lower in r²SCAN, and 7 to 8% in HSE06 and DD-PBE0, while HISS's scattered by 12%. For 24 of bare vacancies, the root mean square difference was 5% in HSE06 and DD-PBE0, 10% in r²SCAN and 14% in HISS. ", "lab_check": "We found no measured barrier or rate that is known to be this defect's, so these values are unchecked. Models of films' anneals and transistors' drift that were built on like calculations have missed their tests against measurements.", "cell": {"atoms": "In60 Ga6 Zn6 O105", "side_Å": 13.35, "film's_density_g/cm³": 6.57}, "site": "cell 5, site 176 (In2Ga), an O that was chosen at random, apart from its cell's others", "charges": [{"charge": "+2", "start": {"vacant_O_site_in_the_perfect_film,_which_isn't_the_chosen_one": {"its_metals_(and_how_many_O_each_has)": "In at 2.09 Å (5 O), In at 2.16 Å (6 O), In at 2.19 Å (5 O), In at 2.33 Å (6 O)", "Bader_charge_e": -1.29, "electron's_potential_energy_over_the_mean_at_O_eV": 0.29}}, "search": "22 relaxations at neighbouring places, 40 NEBs and 47 saddles", "hops": [{"hop": "the vacancy moves", "saddles_on_the_way": 2, "film's_change": {"furthest_move": "O by 1.94 Å", "move_over_0.5_Å": "2 O and 3 In", "bonds_broken": "5 In–O", "bonds_made": "5 In–O"}, "saddle": {"its_unstable_mode_moves_most": "O", "moving_O's_metals": "In at 2.09 Å (5 O), In at 2.12 Å (6 O), In at 2.32 Å (6 O), In at 2.54 Å (6 O)", "atoms_within_3.5_Å_of_the_moving_O_xyz": "O 0.00 0.00 0.00; In -0.82 -1.91 -0.23; In 1.10 1.67 0.71; In -1.71 1.06 -1.16; In 2.33 -0.83 -0.60; O -1.41 -0.95 -2.02; O -0.31 2.61 -0.73; O 1.21 -2.59 -0.21; O 2.20 0.13 1.84; O 2.73 1.34 -0.53; O -2.52 1.82 0.91; O -0.09 2.39 2.29", "imaginary_wavenumber_cm⁻¹": 99}, "end": {"metals_about_the_emptied_site": "In3"}, "end_over_the_start_eV": {"r²SCAN": -0.33, "HSE06": -0.34, "DD-PBE0": -0.33, "HISS": -0.32, "HSE06, relaxed": -0.34}, "barrier_eV": {"r²SCAN": 0.24, "HSE06": 0.41, "DD-PBE0": 0.41, "HISS": 0.63, "HSE06, relaxed": 0.45}, "barrier's_range_across_methods": {"eV": 0.39, "percent_of_their_mean": 91}, "repeats": [{"method": "Exact exchange with RPA correlation in our DFT code, on r²SCAN's orbitals, with a screening cutoff of 200 eV and at the same k-point and structures. The program warns of so coarse a mesh, but in one InGaZnO₄ cell a 2×2×2 one moved a level and two barriers by under 0.01 eV (about 1% of a barrier).", "barrier_eV": 0.37}], "zero-point_change_eV": -0.03, "rates": {"100 °C": {"prefactor_THz": 1.3, "log10_of_the_rate_per_second": {"r²SCAN": 8.9, "HSE06": 6.6, "DD-PBE0": 6.5, "HISS": 3.7, "HSE06, relaxed": 6.1}, "range_in_decades": 5.2}, "250 °C": {"prefactor_THz": 1.1, "log10_of_the_rate_per_second": {"r²SCAN": 9.8, "HSE06": 8.1, "DD-PBE0": 8.1, "HISS": 6.0, "HSE06, relaxed": 7.8}, "range_in_decades": 3.7}, "400 °C": {"prefactor_THz": 1.1, "log10_of_the_rate_per_second": {"r²SCAN": 10.2, "HSE06": 8.9, "DD-PBE0": 8.9, "HISS": 7.3, "HSE06, relaxed": 8.7}, "range_in_decades": 2.9}}}, {"hop": "the vacancy moves", "saddles_on_the_way": 1, "film's_change": {"furthest_move": "O by 1.77 Å", "move_over_0.5_Å": "1 O and 1 In", "bonds_broken": "3 In–O", "bonds_made": "1 In–O"}, "saddle": {"its_unstable_mode_moves_most": "O", "moving_O's_metals": "In at 2.05 Å (5 O), In at 2.12 Å (5 O)", "atoms_within_3.5_Å_of_the_moving_O_xyz": "O 0.00 0.00 0.00; In 0.51 0.20 1.98; In 0.40 0.24 -2.06; O -1.48 1.12 -2.09; In -2.73 0.70 -0.37; O 1.86 1.66 -1.41; O -0.60 -1.55 2.52; O 2.20 1.47 1.51; In 1.16 2.87 0.25; O -2.81 -1.33 0.23; In 1.65 -2.53 -0.84; O 0.86 -1.80 -2.63; O 3.03 -0.97 -1.11; O -0.91 1.12 3.15", "imaginary_wavenumber_cm⁻¹": 154}, "end": {"metals_about_the_emptied_site": "In4"}, "end_over_the_start_eV": {"r²SCAN": -0.24, "HSE06": -0.31, "DD-PBE0": -0.3, "HISS": -0.38, "HSE06, relaxed": -0.29}, "barrier_eV": {"r²SCAN": 0.51, "HSE06": 0.5, "DD-PBE0": 0.51, "HISS": 0.51, "HSE06, relaxed": 0.51}, "barrier's_range_across_methods": {"eV": 0.01, "percent_of_their_mean": 2}, "zero-point_change_eV": 0.0, "rates": {"100 °C": {"prefactor_THz": 5.6, "log10_of_the_rate_per_second": {"r²SCAN": 5.8, "HSE06": 6.0, "DD-PBE0": 5.9, "HISS": 5.9, "HSE06, relaxed": 5.9}, "range_in_decades": 0.1}, "250 °C": {"prefactor_THz": 5.7, "log10_of_the_rate_per_second": {"r²SCAN": 7.8, "HSE06": 7.9, "DD-PBE0": 7.9, "HISS": 7.9, "HSE06, relaxed": 7.9}, "range_in_decades": 0.1}, "400 °C": {"prefactor_THz": 5.8, "log10_of_the_rate_per_second": {"r²SCAN": 8.9, "HSE06": 9.0, "DD-PBE0": 9.0, "HISS": 9.0, "HSE06, relaxed": 9.0}, "range_in_decades": 0.1}}}, {"hop": "the vacancy moves", "saddles_on_the_way": 3, "at_the_highest": "a rearrangement on the way", "film's_change": {"furthest_move": "O by 3.11 Å", "move_over_0.5_Å": "2 O and 2 In", "bonds_broken": "5 In–O", "bonds_made": "5 In–O"}, "saddle": {"its_unstable_mode_moves_most": "O", "moving_O's_metals": "In at 2.05 Å (5 O), In at 2.08 Å (6 O), In at 2.19 Å (6 O)", "atoms_within_3.5_Å_of_the_moving_O_xyz": "O 0.00 0.00 0.00; In 0.25 -1.57 -1.29; In -1.12 1.10 1.36; In 1.60 1.38 -0.59; O 1.67 -0.07 -2.10; O 0.64 2.49 0.99; O -2.02 1.98 -0.37; O 2.89 0.24 0.75; In -1.30 1.14 -2.49; O -0.53 -3.01 0.13; O -2.26 -0.62 2.02; O 0.10 0.19 3.13; O 0.22 2.49 -2.00; O -0.75 -0.84 -3.07; In 2.12 0.11 2.63", "imaginary_wavenumber_cm⁻¹": 71}, "end": {"metals_about_the_emptied_site": "In3"}, "end_over_the_start_eV": {"r²SCAN": 0.52, "HSE06": 0.53, "DD-PBE0": 0.54, "HISS": 0.61, "HSE06, relaxed": 0.56}, "barrier_eV": {"r²SCAN": 0.72, "HSE06": 0.76, "DD-PBE0": 0.76, "HISS": 0.84, "HSE06, relaxed": 0.78}, "barrier's_range_across_methods": {"eV": 0.12, "percent_of_their_mean": 15}, "zero-point_change_eV": -0.01, "other_saddles_that_slow_it": [{"over_r²SCAN's_highest_eV": {"r²SCAN": -0.08, "HSE06": -0.02, "DD-PBE0": -0.02, "HISS": 0.03}, "imaginary_wavenumber_cm⁻¹": 62, "zero-point_change_eV": -0.03, "prefactor_THz": {"100 °C": 3.3, "250 °C": 3.0, "400 °C": 2.8}}], "rates": {"100 °C": {"prefactor_THz": 1.4, "log10_of_the_rate_per_second": {"r²SCAN": 2.4, "HSE06": 1.8, "DD-PBE0": 1.8, "HISS": 0.5, "HSE06, relaxed": 1.5}, "range_in_decades": 1.9}, "250 °C": {"prefactor_THz": 1.4, "log10_of_the_rate_per_second": {"r²SCAN": 5.2, "HSE06": 4.7, "DD-PBE0": 4.7, "HISS": 3.8, "HSE06, relaxed": 4.5}, "range_in_decades": 1.4}, "400 °C": {"prefactor_THz": 1.4, "log10_of_the_rate_per_second": {"r²SCAN": 6.7, "HSE06": 6.4, "DD-PBE0": 6.3, "HISS": 5.6, "HSE06, relaxed": 6.2}, "range_in_decades": 1.1}}, "notes": ["Its rates count the other saddle given too, while the barrier and the prefactor beside them are those of r²SCAN's highest alone. A height over it is from single points at both saddles, as the search left them, with spin tested only at a narrow gap. Relaxed HSE06 takes HSE06's."]}]}, {"charge": "0", "start": {"vacant_O_site_in_the_perfect_film": {"its_metals_(and_how_many_O_each_has)": "Ga at 1.84 Å (4 O), In at 2.04 Å (5 O), In at 2.14 Å (6 O)", "Bader_charge_e": -1.32, "electron's_potential_energy_over_the_mean_at_O_eV": -0.19}, "trapped_electrons": {"of_the_highest_filled_level": "In with 4 O has 15% (and gains 0.68 e), Ga with 3 O has 12% (and gains 0.52 e)", "closest_of_those_metals": "In–Ga at 2.75 Å, against 3.60 in the perfect film"}}, "search": "13 relaxations at neighbouring places, 11 NEBs and 14 saddles", "ionising": "It can give electrons to the conduction band. In r²SCAN the lowest such way found has its top 1.03 eV over the start. That is only an upper bound, and has no rate, since the band lies well over its true edge at this k-point. That way is lower than any hop that was found at this charge, so in r²SCAN it would probably ionise first.", "hops": [{"hop": "the vacancy moves", "saddles_on_the_way": 1, "film's_change": {"furthest_move": "O by 2.03 Å", "move_over_0.5_Å": "2 O, 1 In and 1 Ga", "bonds_broken": "3 In–O", "bonds_made": "3 In–O and 1 Zn–O"}, "saddle": {"its_unstable_mode_moves_most": "O", "moving_O's_metals": "Ga at 1.81 Å (3 O), In at 2.07 Å (5 O), In at 2.36 Å (5 O), In at 2.44 Å (6 O)", "atoms_within_3.5_Å_of_the_moving_O_xyz": "O 0.00 0.00 0.00; Ga -0.21 -0.30 -1.77; In 0.77 1.60 1.06; In -2.36 -0.15 0.12; In 0.23 -1.64 1.80; O 0.11 0.30 2.71; O 2.07 -1.88 0.46; O -1.75 -1.95 1.13; O 0.11 -1.93 -2.52; O -0.92 2.78 1.51; O -0.12 0.81 -3.23; O 1.72 2.93 -0.18", "imaginary_wavenumber_cm⁻¹": 151}, "end": {"trapped_electrons": {"of_the_highest_filled_level": "Ga with 3 O has 21% (and gains 0.69 e), In with 5 O has 7% (and gains 0.22 e), In with 4 O has 6% (and gains 0.21 e)", "closest_of_those_metals": "Ga–In at 3.16 Å, against 3.54 in the perfect film"}, "metals_about_the_emptied_site": "In3Ga"}, "end_over_the_start_eV": {"r²SCAN": 0.75, "HSE06": 0.82, "DD-PBE0": 0.84, "HISS": 0.99, "HSE06, relaxed": 0.8}, "barrier_eV": {"r²SCAN": 1.55, "HSE06": 1.73, "DD-PBE0": 1.8, "HISS": 2.09, "HSE06, relaxed": 1.73}, "barrier's_range_across_methods": {"eV": 0.54, "percent_of_their_mean": 31}, "zero-point_change_eV": -0.04, "rates": {"100 °C": {"prefactor_THz": 170.0, "log10_of_the_rate_per_second": {"DD-PBE0": -10.0}}, "250 °C": {"prefactor_THz": 160.0, "log10_of_the_rate_per_second": {"DD-PBE0": -3.1}}, "400 °C": {"prefactor_THz": 150.0, "log10_of_the_rate_per_second": {"DD-PBE0": 0.7}}}, "notes": ["At the saddle, in r²SCAN, HSE06, HISS and relaxed HSE06, the highest filled level lies over the conduction edge or within 0.3 eV of it, so in a larger cell the band may take its electrons.", "At the end, in r²SCAN, the highest filled level lies over the conduction edge or within 0.3 eV of it, so in a larger cell the band may take its electrons."]}]}], "note_on_the_runs": "A run of rough relaxations has up to four, with the time of all and the steps of the longest.", "run_times": ["rough r²SCAN relaxations of a search, in our DFT code, 10 runs (176 atoms): 36 to 401 s each on 8 vCPUs (AMD EPYC, Intel Xeon).", "rough r²SCAN bands, with their saddles and descents, in our DFT code, 51 runs (176 atoms): 111 to 1,997 s each on 8 vCPUs (AMD EPYC, Intel Xeon).", "r²SCAN saddle search and single point, in our DFT code, 4 runs (176 atoms): 243 to 414 s each on 8 vCPUs (AMD EPYC).", "single points in HSE06, DD-PBE0, HISS, with the search for lower states, in our DFT code, 5 runs (176 atoms): 788 to 5,276 s each on 16 vCPUs (AMD EPYC, Intel Xeon).", "HSE06 saddle search and single point, in our DFT code, 3 runs (176 atoms): 1,080 to 1,961 s each on 16 vCPUs (AMD EPYC, Intel Xeon).", "r²SCAN relaxation and single point, in our DFT code, 5 runs (176 atoms): 182 to 337 s each on 8 vCPUs (AMD EPYC, Intel Xeon).", "HSE06 relaxation and single point, in our DFT code, 4 runs (176 atoms): 400 to 764 s each on 16 vCPUs (AMD EPYC, Intel Xeon).", "the whole cell's rough r²SCAN force constants, by finite differences, in our DFT code, 2 runs (176 atoms): 4,666 to 8,518 s each on 16 vCPUs (AMD EPYC, AMD EPYC 9755).", "single points in HSE06, DD-PBE0, HISS, with the search for lower states, in our DFT code, 3 runs (176 atoms): 42 to 138 s each on one H100.", "the whole cell's rough r²SCAN force constants, by finite differences, in our DFT code, 4 runs (176 atoms): 14,004 to 29,819 s each on 4 vCPUs (AMD EPYC, Intel Xeon).", "single point with r²SCAN, then the RPA, in our DFT code, 3 runs (176 atoms): 346 to 358 s each on one H100.", "HSE06 saddle search and single point, in our DFT code (176 atoms): 35 s on one H100.", "the whole cell's rough r²SCAN force constants, by finite differences, in our DFT code (176 atoms): 244 s on one H100.", "single points in r²SCAN, HSE06, DD-PBE0, HISS, with the search for lower states, in our DFT code, 2 runs (176 atoms): 45 to 47 s each on one H100."]}